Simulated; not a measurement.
{"series": "Adsorption of H2S and the thiols, RSH, on TiN(111), with a full layer of O in the places of the next N, and H on one O in three, beyond DFT", "what_changes": "the group R", "about": "These values are gathered from the members' own records, and the series may have further members that aren't given here. A pair of members is compared in the methods that have both. The methods disagree on it if two put it in opposite orders, each by more than any stated margin, and it's otherwise too close to tell if one is within that margin. Signs are counted likewise. A percentage is null where the mean size is within the margin. Agreement between methods doesn't show that they're right.", "quantities": [{"quantity": "adsorption energy, in eV", "methods_and_checks": ["Plane-wave PAW DFT, with one adsorbate in a periodic slab's cell. A learned potential proposed the poses, r²SCAN+rVV10 relaxed the best, and the other functionals took its lowest structure, which they relaxed again on metals and left as it was elsewhere, so another form may be lower in them. Each value is for the lowest structure found in which the adsorbate stays whole, counted from the clean slab and the free adsorbate, and is negative for binding. A member that reacted in every start, or in effect in its lowest structure, is missing. Reactions weren't searched for and no barrier was calculated, so a member with no remark on a lower product may be only metastable too. Members can also differ in their cell, as each one's coverage shows, and unlike surfaces in their slab's thickness and in how fully they're ended. The methods beyond DFT are single points on r²SCAN+rVV10's structures. The RPA takes the whole slab and PBEsol's orbitals, and rSE adds renormalised single excitations. A CCSD(T)-corrected value is RPA+rSE's on the slab, or failing that r²SCAN+rVV10's, plus CCSD(T)'s difference from it on a capped cluster."], "members": [{"member": "H2S", "note": "1.1 per nm²; hydrogen-bonded; in r²SCAN+rVV10 its class is unchecked against measurements; in RPA its class is unchecked against measurements", "RPA": -0.38, "r²SCAN+rVV10": -0.5, "rev-vdW-DF2": -0.47, "vdW-DF2": -0.42}, {"member": "EtSH", "note": "1.1 per nm²; hydrogen-bonded; in r²SCAN+rVV10 its class is unchecked against measurements; in RPA its class is unchecked against measurements", "RPA": -0.56, "r²SCAN+rVV10": -0.69, "rev-vdW-DF2": -0.64, "vdW-DF2": -0.59}], "agreement": {"margin": 0.05, "all methods": {"on_each_member's_sign": {"agree": 2, "disagree": 0}, "on_each_pair's_order": {"agree": 1, "disagree": 0}}, "r²SCAN+rVV10 against RPA": {"on_each_member's_sign": {"agree": 2, "disagree": 0}, "on_each_pair's_order": {"agree": 1, "disagree": 0}, "mean_difference": -0.125, "mean_absolute_difference_as_percent_of_the_mean_size": 26.6, "mean_absolute_difference_in_changes_between_members_as_percent_of_their_mean_size": 5.6}, "rev-vdW-DF2 against RPA": {"on_each_member's_sign": {"agree": 2, "disagree": 0}, "on_each_pair's_order": {"agree": 1, "disagree": 0}, "mean_difference": -0.085, "mean_absolute_difference_as_percent_of_the_mean_size": 18.1, "mean_absolute_difference_in_changes_between_members_as_percent_of_their_mean_size": 5.6}, "vdW-DF2 against RPA": {"on_each_member's_sign": {"agree": 2, "disagree": 0}, "on_each_pair's_order": {"agree": 1, "disagree": 0}, "mean_difference": -0.035, "mean_absolute_difference_as_percent_of_the_mean_size": 7.4, "mean_absolute_difference_in_changes_between_members_as_percent_of_their_mean_size": 5.6}}}]}